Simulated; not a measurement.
{"formula": "Ca3GaSb3", "space_group": "Pnma", "property": "orbital make-up of the electronic states", "method": {"name": "r²SCAN+rVV10, with Löwdin's projections of the states", "program": "our DFT code", "known_error": "In our tests on 61 crystals, our DFT code and VASP agreed within 0.05 eV on a centre and 1 point on a share nine times in ten, but another choice of orbitals often changes a share by 10 to 60% of itself, and typically moves a centre by 0.1 eV, or by 0.3 for an early metal's d and 0.7 for a metal's p."}, "notes": ["Our DFT code projects the states on free atoms' orbitals, made orthogonal by Löwdin's method, and our own script averages over energy, so counts and shares are approximate.", "A shell's centre is the mean energy of the middle 80% of its filled states, over all its element's atoms, and its marks are the means around their 10% and 90% points. Its count includes its share of the bonds, so a formally empty shell has one too.", "Energies are from the Fermi level, and states are counted down to −17 eV. A shell may have gaps between its marks, so its centre is a mean and needn't be a level. Weight in a distant band can pull a mark far out, and the centre too.", "Densities of states are of both spins, and are converged to about 5%, except beside narrow peaks and in dips. Those at the Fermi level are averaged over about 0.1 eV, so beside a steep edge they take in its tail.", "The rest of the states lies in shells that aren't named, such as most elements' outer s, or in no orbital, as between the atoms. Most metals' empty p shells aren't projected on, so their neighbours' counts and shares take in part of that weight.", "The empty d shell of Ca is projected on for the shares, and not for the counts.", "The d shell of Ca is wide enough to take in part of the neighbours' states, so its weight at the Fermi level can be too high.", "These states are calculated without spin–orbit coupling, which would split Sb 5p.", "The remaining notes are on the crystal's structure and ground state.", "The ground state's band edges weren't searched for again with spin–orbit coupling, so its gap with that may be too wide. The ground state's two gaps alone don't show whether spin–orbit coupling has inverted the bands."], "caution": "The crystal's structure or ground state is in some doubt; see the notes after the results.", "structure": {"cell": {"a": 12.807, "b": 4.47, "c": 14.249}, "sites": [["Ca", "4c", 0.0574, 0.25, 0.1121], ["Ca", "4c", 0.2738, 0.25, 0.2763], ["Ca", "4c", 0.3511, 0.25, 0.9942], ["Ga", "4c", 0.0699, 0.25, 0.7038], ["Sb", "4c", 0.0401, 0.25, 0.3492], ["Sb", "4c", 0.1161, 0.25, 0.8913], ["Sb", "4c", 0.2574, 0.25, 0.616]], "relaxed_in": "r²SCAN+rVV10", "starting_structure": "a guess, made by putting other elements into another crystal's structure, and relaxing or resizing it with learned potentials"}, "values": {"filled_shells": {"Ga 4s": {"electrons_per_atom": 1.2, "centre_eV": -7.36, "lower_mark_eV": -10.6, "upper_mark_eV": -4.9}, "Ga 4p": {"electrons_per_atom": 2.2, "centre_eV": null, "lower_mark_eV": null, "upper_mark_eV": -2.0}, "Sb 5s": {"electrons_per_atom": 1.7, "centre_eV": -9.13, "lower_mark_eV": -10.4, "upper_mark_eV": -5.8}, "Sb 5p": {"electrons_per_atom": 4.4, "centre_eV": -2.18, "lower_mark_eV": -4.3, "upper_mark_eV": -1.0}}, "states_at_the_fermi_level_per_eV_per_atom": 0.008, "mean_states_per_eV_per_atom_in_ranges_from_the_fermi_level": {"−1.5 to 0 eV": 0.42, "−0.3 to 0 eV": 0.027, "0 to 0.3 eV": 0.016, "0 to 1.5 eV": 0.28}, "shares_at_the_fermi_level_percent": {"Sb 5p": 62, "Ga 4s": 14, "Ca 3d": 11, "Sb 5s": 3, "Ga 4p": 2, "the rest": 8}, "states_at_the_fermi_level_per_eV_per_atom_of_its_element": {"Ca 3d": 0.002, "Ga 4s": 0.008, "Ga 4p": 0.001, "Sb 5s": 0.001, "Sb 5p": 0.011}}, "ground_state": {"method": "r²SCAN+rVV10", "program": "our DFT code", "energy_above_hull_meV_per_atom": 2, "magnetic_order": "none"}, "notes_on_the_results": {"notes": ["Part of Ga 4p lies far down, among the s bands, which pull its lower mark down to −9.4 eV, and can pull its centre too, which comes out at −4.51 eV, so neither is given as a value.", "Within 1.5 eV of the Fermi level the density of states, per eV and atom and averaged over about 0.1 eV, is highest (0.94) at −1.10 eV. Within 1.5 eV of the Fermi level it is lowest (0.005) at +0.05 eV.", "The remaining notes are on the crystal's structure and ground state.", "The ground state's bands, in r²SCAN+rVV10, touch or overlap only slightly, and that functional can close a real gap."]}, "run_times": {"this_property": ["Our DFT code, r²SCAN+rVV10 single point with density of states, 2 runs (28 atoms, 72 k-points, 375-point k-mesh for the density of states): 2.2 to 2.4 min each on 16 vCPUs (AMD EPYC).", "Of these, the runs added for the analysis of the shells (methods run: r²SCAN+rVV10) used 35 vCPU-minutes.", "Of these, the runs added for the analysis of the Fermi level (methods run: r²SCAN+rVV10) used 38 vCPU-minutes.", "A calculation may also rest on runs that weren't added for it."]}}